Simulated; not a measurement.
{"material": "P-4m2 CdZnTe₂(100) [zincblende (110)] on Pnma LaFeO₃(100)", "family": "junctions of semiconductors and insulators", "design": {"substrate": "LaFeO3", "film": "CdZnTe2", "fit": 1}, "method": "One abrupt interface between two stoichiometric slabs in vacuum, at 0 K, with the film strained to the substrate. Indices are on the axes of each space group's standard setting. Each crystal was relaxed beforehand in r²SCAN+rVV10 in VASP. The learned potential PET-MAD ranked its faces and endings, and with D3 chose the arrangement, and but for magnetic metals and some other magnets set the film's thinning and inner displacements and each slab's far face, which DFT holds as they are. r²SCAN+rVV10 in our DFT code (PAW, 480 eV, dipole correction) relaxed up to 6 Å on each side of the interface, and the same atoms of each slab alone, for up to three pairs of endings. The values are those of the pair with the highest work of separation less the cost of its two cuts, which is the potential's less what the bare slabs gain in DFT. Band edges are those of the unstrained bulk crystals in HSE06, plus any spin–orbit shift from r²SCAN in VASP, lined up by the atoms' potentials in each slab's middle, and followed to the interface along any field there.", "check_against_measurements": {"summary": "The valence offsets were compared with published measurements on 103 pairs, whatever face was measured, and the conduction offsets on 40, many of them derived from measured gaps. They were 0.91 and 0.93 eV off (root mean square). Half of the valence offsets were within 0.38 eV, but 19 missed by over 1 eV, and the worst by 3.9 eV. Sorted afterwards, those with a face that is said to be made neutral by a partly filled plane, or with a warning of a field, did no better than predicting no change, and those with a gap of over 6 eV were about 1.2 eV off. The work and the dipole are unchecked. About a fifth of the library was added after this comparison: most of its magnets, ordered alloys and semimetals, every crystal of over 24 atoms, and those with Pr, Nd or a noble gas.", "properties": {"valence offset": {"bar": "missed, with a mean error in a change of 0.92 eV, against a bar of 0.35 and 1.76 for predicting no change", "least_change_taken_as_resolved": "0.95 eV"}, "conduction offset": {"bar": "missed, with a mean error in a change of 0.70 eV, against a bar of 0.35 and 1.42 for predicting no change", "least_change_taken_as_resolved": "0.95 eV"}}}, "warnings": ["HSE06 can miss a magnet's gap by over 1 eV. It makes those of iron(III)'s and chromium(III)'s oxides too wide, and those of manganese(II)'s compounds too narrow.", "Under this face, CdZnTe₂'s ordered cell has planes with unlike shares of Cd and Zn, where a random alloy's are alike. So its bare levels and the values belong to this ordering and ending, and needn't be the alloy's.", "CdZnTe₂ is a small ordered cell, which stands for a crystal whose mixed atoms are usually disordered. Its gap and band edges may differ from a random one's by a few tenths of an eV.", "Nothing tests how far the two crystals would react in time, or whether this interface could be grown. Other faces, endings or oxygen contents can give very different values."], "caution": "Some of these results are doubtful; see the notes after them.", "substrate": {"formula": "LaFeO3", "space_group": "Pnma", "lattice_lengths_A": [5.544, 7.82, 5.533], "face": "(100)", "cells_in_the_ending": 1, "outer_planes_before_relaxing": "O, O at 0.4 Å, LaFe₂O₂ at 1.5 Å, La at 1.7 Å (the cut goes through a plane of O₂, and leaves it partly filled, with O)", "on_the_relaxed_bare_face": "each element's outermost atom lies at a depth of 0.0 Å for O, 1.0 Å for Fe and 1.0 Å for La", "space_group_note": "The group is that without the spins. The cell was relaxed in a magnetic order of lower symmetry.", "hse06_gap_eV": 3.66, "r2scan_rvv10_gap_without_spin_orbit_coupling_eV": 1.7, "spin_orbit_coupling_included": false, "bare_ionisation_energy_eV": 6.64, "bare_electron_affinity_eV": 2.98}, "film": {"formula": "CdZnTe2", "space_group": "P-4m2", "lattice_lengths_A": [4.431, 4.431, 6.381], "face": "(100)", "cells_in_the_ending": 1, "outer_planes_before_relaxing": "ZnTe, CdTe at 2.2 Å", "on_the_relaxed_bare_face": "each element's outermost atom lies at a depth of 0.0 Å for Te, 0.8 Å for Zn and 2.3 Å for Cd", "note": "The lattice lengths are the unstrained crystal's, and the bare levels the strained film's.", "hse06_gap_eV": 1.53, "r2scan_rvv10_gap_without_spin_orbit_coupling_eV": 1.36, "spin_orbit_coupling_included": true, "bare_ionisation_energy_eV": 5.43, "bare_electron_affinity_eV": 3.9}, "fit": "3 cells of CdZnTe₂(100) on 2 of LaFeO₃(100), with [011] along [010], in 86.5 Å² and 200 atoms; the film is strained by +1.9% and +0.1% in the plane and −0.5% along its normal", "values": {"valence_offset_eV": 1.87, "conduction_offset_eV": -0.26, "work_of_separation_J_per_m2": 0.71, "shortest_distance_across_A": 1.95, "interface_dipole_eV": 0.66, "alignment": "straddling (type I), with the lower conduction edge in CdZnTe₂ and the higher valence edge in CdZnTe₂"}, "standard_errors": {}, "definitions": {"valence_offset_eV": "The film's valence edge less the substrate's.", "conduction_offset_eV": "The film's conduction edge less the substrate's.", "work_of_separation_J_per_m2": "The energy to part the interface into two relaxed slabs, with the film still strained.", "shortest_distance_across_A": "The shortest distance between an atom of the substrate and one of the film.", "interface_dipole_eV": "How far joining raises the film's levels against the substrate's, from where a common vacuum level puts them."}, "search": ["the learned potential PET-MAD, with D3's dispersion, relaxed 96 placings of 4 pairs of endings, and has a work of separation of 0.81 J/m² for this one", "LaFeO₃ ends, before relaxing and in one cell of its face, in O, O at 0.4 Å, LaFe₂O₂ at 1.5 Å, La at 1.7 Å (the cut goes through a plane of O₂, and leaves it partly filled, with O)", "CdZnTe₂ ends, before relaxing and in one cell of its face, in ZnTe, CdTe at 2.2 Å", "CdZnTe₂'s indices are on its ordered cell's axes, and its (100) is the (110) face of its parent zincblende", "the potential has no spin, and was given Ga in place of Fe"], "other_endings": ["in the same DFT with CdZnTe₂ ending in CdTe, ZnTe at 2.2 Å, which ranks 0.08 J/m² behind: valence offset +1.79 eV, conduction offset −0.34 eV, dipole +0.47 eV and work of separation 0.63 J/m², with a bare ionisation energy of 5.32 eV for CdZnTe₂ and Cd–O nearest across (its joined cell's furthest atom, of O, moved 1.05 Å)", "in the same DFT with LaFeO₃ ending in O₂, LaFe₂O₂ at 1.2 Å, La at 1.4 Å, O₂ at 2.4 Å, which ranks 0.24 J/m² behind: valence offset +1.61 eV, conduction offset −0.52 eV, dipole +0.50 eV and work of separation 0.47 J/m², with a bare ionisation energy of 6.54 eV for LaFeO₃ and Zn–O nearest across (its joined cell's furthest atom, of Zn, moved 0.99 Å)"], "bonding": "shortest distance across 1.95 Å (Zn–O, the film's atom first); contacts within 1.17 times their covalent radii and 0.7 Å of both atoms' shortest: Zn–O 3.5 per nm² at 1.95 Å, Te–Fe 2.3 per nm² at 2.92–2.96 Å, Te–La 2.3 per nm² at 3.22–3.61 Å", "magnetism": ["bulk LaFeO₃ is antiferromagnetic, with 4.0 µB on Fe, which came lowest from 4 collinear starts in VASP's r²SCAN before it was relaxed, by 93 meV for each magnetic atom; longer and non-collinear orders weren't tried, and the real crystal's may differ", "in our DFT code's spheres, which differ from VASP's, its magnetic atoms nearest the interface have 3.6 to 3.7 µB on Fe, against 3.6 µB on Fe at the bare face; inside the slab they have 3.7 to 3.8 µB on Fe", "LaFeO₃'s cells are counted as magnetic ones, and its slab's moments needn't cancel", "LaFeO₃'s edges leave out spin–orbit coupling", "with spins started as in the bulk, the joined cell has 0.0 µB, and its parts 0.0"], "moments_of_the_structures_atoms_bohr_magnetons": [-0.19, 0.19, -0.0, 0.01, 3.55, -3.55, -0.08, 0.0, -0.06, 0.06, 0.11, 0.06, -0.0, -0.02, -3.69, 3.69, -0.01, -0.0, -0.03, -0.02, 0.0, -0.03, -0.0, 0.0, 3.78, -3.73, 0.0, -0.0, -0.0, 0.01, 0.01, -0.0, -0.0, -0.0, -3.79, 3.78, -0.0, -0.0, 0.0, -0.0, -0.0, 0.0, 0.0, 0.0, 3.78, -3.77, 0.0, -0.0, 0.0, -0.0, -0.02, -0.01, -0.0, -0.01, -3.75, 3.72, -0.01, -0.0, 0.03, -0.0, -0.04, 0.01, 0.01, 0.01, 3.61, -3.59, 0.04, 0.0, 0.22, -0.12, -0.19, 0.19, -0.0, 0.01, 3.55, -3.55, -0.08, 0.0, -0.06, 0.06, 0.11, 0.06, -0.0, -0.02, -3.69, 3.69, -0.01, -0.0, -0.03, -0.02, 0.0, -0.03, -0.0, 0.0, 3.78, -3.73, 0.0, -0.0, -0.0, 0.01, 0.01, -0.0, -0.0, -0.0, -3.79, 3.79, -0.0, -0.0, 0.01, -0.01, -0.01, 0.01, 0.0, 0.0, 3.78, -3.74, 0.0, 0.0, 0.0, 0.0, 0.01, -0.02, -0.0, -0.0, -3.73, 3.73, -0.0, 0.0, 0.02, 0.08, -0.09, -0.04, 0.0, -0.01, 3.62, -3.68, -0.02, -0.0, 0.13, -0.17, -0.0, 0.0, -0.0, -0.0, -0.0, 0.0, 0.0, -0.0, -0.0, 0.0, 0.0, -0.0, -0.0, -0.0, -0.0, -0.0, -0.0, 0.0, 0.0, -0.03, 0.0, -0.0, -0.0, 0.0, 0.0, -0.0, -0.0, 0.0, 0.0, -0.0, -0.0, 0.0, 0.0, -0.0, -0.0, 0.0, 0.0, -0.0, -0.0, 0.04, -0.0, 0.0, 0.0, -0.0, -0.0, -0.0, -0.0, -0.0, -0.0, -0.0, -0.0, -0.0, -0.0, -0.0, -0.0, -0.0, -0.0, -0.0, -0.0, -0.0], "structure": {"cell_A": [[0.0, 7.82, 0.0], [-11.066, 0.0, 0.0], [0.0, 0.0, 53.76]], "symbols": "O O La O Fe Fe O La O O O O La O Fe Fe O La O O O O La O Fe Fe O La O O O O La O Fe Fe O La O O O O La O Fe Fe O La O O O O La O Fe Fe O La O O O O La O Fe Fe O La O O O O La O Fe Fe O La O O O O La O Fe Fe O La O O O O La O Fe Fe O La O O O O La O Fe Fe O La O O O O La O Fe Fe O La O O O O La O Fe Fe O La O O O O La O Fe Fe O La O O Cd Te Zn Te Cd Te Zn Te Cd Te Zn Te Cd Te Zn Te Cd Te Zn Te Cd Te Zn Te Cd Te Zn Te Cd Te Zn Te Cd Te Zn Te Cd Te Zn Te Cd Te Zn Te Cd Te Zn Te Cd Te Zn Te Cd Te Zn Te Cd Te Zn Te", "substrate_atoms": 140, "positions_from_the_learned_potential_A": [[-3.48, 3.88, 6.73], [-1.71, 0.02, 6.79], [-2.61, 5.77, 7.76], [-5.35, 1.99, 7.73], [-5.7, 0.06, 7.8], [-5.12, 3.87, 7.68], [-0.24, 5.62, 7.68], [-2.72, 1.89, 7.85], [-4.25, 4.09, 9.32], [-4.05, 7.56, 8.68], [-1.47, 3.63, 9.19], [-1.18, 0.18, 9.44], [-5.51, 5.83, 10.38], [-3.18, 1.88, 10.45], [-2.76, 0.0, 10.57], [-2.8, 3.85, 10.55], [-2.46, 5.88, 10.51], [-0.05, 2.04, 10.6], [-4.28, 4.21, 11.84], [-4.33, 7.5, 11.7], [-1.56, 3.6, 12.07], [-1.56, 0.31, 12.07], [-2.8, 5.86, 13.11], [-5.12, 1.95, 13.2], [-5.53, 0.0, 13.28], [-5.53, 3.91, 13.28], [-0.41, 5.86, 13.35], [-2.73, 1.95, 13.44], [-3.97, 4.22, 14.48], [-3.97, 7.51, 14.48], [-1.21, 3.6, 14.84], [-1.21, 0.31, 14.84], [-5.5, 5.86, 15.88], [-3.18, 1.95, 15.97], [-2.77, 0.0, 16.05], [-2.77, 3.91, 16.05], [-2.35, 5.86, 16.13], [-0.04, 1.95, 16.21], [-4.33, 4.22, 17.25], [-4.33, 7.51, 17.25], [-1.56, 3.6, 17.62], [-1.56, 0.31, 17.62], [-2.8, 5.86, 18.65], [-5.12, 1.95, 18.74], [-5.53, 0.0, 18.82], [-5.53, 3.91, 18.82], [-0.41, 5.86, 18.9], [-2.73, 1.95, 18.99], [-3.97, 4.22, 20.02], [-3.97, 7.51, 20.02], [-1.23, 3.61, 20.26], [-1.19, 0.28, 20.38], [-5.48, 5.84, 21.45], [-3.09, 1.97, 21.5], [-2.77, 0.01, 21.53], [-2.73, 3.93, 21.53], [-2.39, 5.89, 21.59], [-0.03, 1.97, 21.67], [-4.13, 4.12, 22.97], [-4.39, 7.61, 22.61], [-1.32, 3.68, 22.81], [-1.54, 0.31, 23.15], [-2.75, 5.95, 24.11], [-5.14, 1.96, 24.15], [-5.34, 7.78, 24.34], [-5.65, 3.88, 24.24], [-0.31, 5.98, 24.12], [-2.78, 2.0, 24.35], [-3.67, 7.67, 25.19], [-1.83, 4.08, 25.34], [-9.02, 3.88, 6.73], [-7.24, 0.02, 6.79], [-8.15, 5.77, 7.76], [-10.89, 1.99, 7.73], [-0.17, 0.06, 7.8], [-10.66, 3.87, 7.68], [-5.78, 5.62, 7.68], [-8.25, 1.89, 7.85], [-9.78, 4.09, 9.32], [-9.58, 7.56, 8.68], [-7.0, 3.63, 9.19], [-6.71, 0.18, 9.44], [-11.04, 5.83, 10.38], [-8.71, 1.88, 10.45], [-8.29, 0.0, 10.57], [-8.34, 3.85, 10.55], [-8.0, 5.88, 10.51], [-5.59, 2.04, 10.6], [-9.81, 4.21, 11.84], [-9.87, 7.5, 11.7], [-7.09, 3.6, 12.07], [-7.09, 0.31, 12.07], [-8.34, 5.86, 13.11], [-10.65, 1.95, 13.2], [0.0, 0.0, 13.28], [0.0, 3.91, 13.28], [-5.95, 5.86, 13.35], [-8.26, 1.95, 13.44], [-9.51, 4.22, 14.48], [-9.51, 7.51, 14.48], [-6.74, 3.6, 14.84], [-6.74, 0.31, 14.84], [-11.03, 5.86, 15.88], [-8.71, 1.95, 15.97], [-8.3, 0.0, 16.05], [-8.3, 3.91, 16.05], [-7.89, 5.86, 16.13], [-5.57, 1.95, 16.21], [-9.86, 4.22, 17.25], [-9.86, 7.51, 17.25], [-7.09, 3.6, 17.62], [-7.09, 0.31, 17.62], [-8.34, 5.86, 18.65], [-10.65, 1.95, 18.74], [0.0, 0.0, 18.82], [0.0, 3.91, 18.82], [-5.95, 5.86, 18.9], [-8.26, 1.95, 18.99], [-9.51, 4.22, 20.02], [-9.51, 7.51, 20.02], [-6.75, 3.63, 20.32], [-6.74, 0.26, 20.41], [-11.03, 5.84, 21.46], [-8.65, 1.98, 21.53], [-8.29, 0.01, 21.56], [-8.27, 3.93, 21.56], [-7.93, 5.88, 21.7], [-5.54, 1.92, 21.7], [-9.62, 4.15, 23.11], [-9.84, 7.64, 22.66], [-7.0, 3.59, 22.97], [-7.15, 0.27, 23.31], [-8.22, 5.98, 24.2], [-10.85, 2.03, 24.3], [-10.94, 0.03, 24.18], [-0.18, 4.02, 24.31], [-5.81, 5.83, 24.14], [-8.37, 2.07, 24.44], [-9.47, 7.78, 25.35], [-6.78, 3.53, 25.69], [-9.05, 3.08, 46.32], [-10.08, 0.61, 47.03], [-9.34, 7.39, 44.74], [-10.35, 4.9, 44.7], [-9.33, 3.46, 42.5], [-10.19, 0.77, 42.5], [-9.33, 7.37, 40.29], [-10.34, 4.89, 40.29], [-9.33, 3.46, 38.09], [-10.19, 0.77, 38.09], [-9.33, 7.37, 35.88], [-10.34, 4.89, 35.88], [-9.33, 3.46, 33.68], [-10.19, 0.77, 33.68], [-9.3, 7.35, 31.49], [-10.38, 4.88, 31.48], [-9.32, 3.34, 29.37], [-10.24, 0.68, 29.28], [-9.28, 7.22, 27.21], [-10.04, 4.6, 26.95], [-5.36, 5.69, 46.32], [-6.39, 3.22, 47.03], [-5.66, 2.18, 44.74], [-6.66, 7.51, 44.7], [-5.64, 6.07, 42.5], [-6.5, 3.37, 42.5], [-5.64, 2.16, 40.29], [-6.65, 7.5, 40.29], [-5.64, 6.07, 38.09], [-6.5, 3.37, 38.09], [-5.64, 2.16, 35.88], [-6.65, 7.5, 35.88], [-5.64, 6.07, 33.68], [-6.5, 3.37, 33.68], [-5.62, 2.18, 31.5], [-6.62, 7.52, 31.43], [-5.55, 6.23, 29.13], [-6.56, 3.59, 29.48], [-5.96, 2.58, 27.17], [-6.64, 7.75, 26.97], [-1.67, 0.47, 46.32], [-2.7, 5.83, 47.03], [-1.97, 4.79, 44.74], [-2.97, 2.3, 44.7], [-1.95, 0.85, 42.5], [-2.81, 5.98, 42.5], [-1.95, 4.77, 40.29], [-2.97, 2.29, 40.29], [-1.95, 0.85, 38.09], [-2.81, 5.98, 38.09], [-1.95, 4.77, 35.88], [-2.97, 2.29, 35.88], [-1.95, 0.85, 33.68], [-2.81, 5.98, 33.68], [-1.98, 4.77, 31.46], [-2.96, 2.29, 31.54], [-2.0, 0.72, 29.43], [-2.73, 5.88, 29.17], [-1.7, 4.27, 27.26], [-3.3, 2.23, 27.51]], "relaxed_positions_A": [[-3.48, 3.88, 6.73], [-1.71, 0.02, 6.79], [-2.61, 5.77, 7.76], [-5.35, 1.99, 7.73], [-5.7, 0.06, 7.8], [-5.12, 3.87, 7.68], [-0.24, 5.62, 7.68], [-2.72, 1.89, 7.85], [-4.25, 4.09, 9.32], [-4.05, 7.56, 8.68], [-1.47, 3.63, 9.19], [-1.18, 0.18, 9.44], [-5.51, 5.83, 10.38], [-3.18, 1.88, 10.45], [-2.76, 0.0, 10.57], [-2.8, 3.85, 10.55], [-2.46, 5.88, 10.51], [-0.05, 2.04, 10.6], [-4.28, 4.21, 11.84], [-4.33, 7.5, 11.7], [-1.56, 3.6, 12.07], [-1.56, 0.31, 12.07], [-2.8, 5.86, 13.11], [-5.12, 1.95, 13.2], [-5.53, 0.0, 13.28], [-5.53, 3.91, 13.28], [-0.41, 5.86, 13.35], [-2.73, 1.95, 13.44], [-3.97, 4.22, 14.48], [-3.97, 7.51, 14.48], [-1.21, 3.6, 14.84], [-1.21, 0.31, 14.84], [-5.5, 5.86, 15.88], [-3.18, 1.95, 15.97], [-2.77, 0.0, 16.05], [-2.77, 3.91, 16.05], [-2.35, 5.86, 16.13], [-0.04, 1.95, 16.21], [-4.33, 4.22, 17.25], [-4.33, 7.51, 17.25], [-1.56, 3.6, 17.62], [-1.56, 0.31, 17.62], [-2.8, 5.86, 18.65], [-5.12, 1.95, 18.74], [-5.53, 0.0, 18.82], [-5.53, 3.91, 18.82], [-0.41, 5.86, 18.9], [-2.73, 1.95, 18.99], [-3.97, 4.22, 20.02], [-3.97, 7.51, 20.02], [-1.24, 3.59, 20.28], [-1.19, 0.31, 20.39], [-5.48, 5.83, 21.47], [-3.13, 1.97, 21.5], [-2.77, 0.01, 21.55], [-2.74, 3.93, 21.54], [-2.36, 5.89, 21.6], [-0.02, 1.97, 21.69], [-4.12, 4.13, 22.98], [-4.4, 7.59, 22.63], [-1.31, 3.68, 22.84], [-1.57, 0.32, 23.18], [-2.75, 5.94, 24.13], [-5.14, 1.95, 24.18], [-5.34, 7.79, 24.41], [-5.66, 3.89, 24.3], [-0.3, 5.97, 24.12], [-2.78, 2.01, 24.35], [-3.66, 7.69, 25.21], [-1.89, 4.11, 25.35], [-9.02, 3.88, 6.73], [-7.24, 0.02, 6.79], [-8.15, 5.77, 7.76], [-10.89, 1.99, 7.73], [-0.17, 0.06, 7.8], [-10.66, 3.87, 7.68], [-5.78, 5.62, 7.68], [-8.25, 1.89, 7.85], [-9.78, 4.09, 9.32], [-9.58, 7.56, 8.68], [-7.0, 3.63, 9.19], [-6.71, 0.18, 9.44], [-11.04, 5.83, 10.38], [-8.71, 1.88, 10.45], [-8.29, 0.0, 10.57], [-8.34, 3.85, 10.55], [-8.0, 5.88, 10.51], [-5.59, 2.04, 10.6], [-9.81, 4.21, 11.84], [-9.87, 7.5, 11.7], [-7.09, 3.6, 12.07], [-7.09, 0.31, 12.07], [-8.34, 5.86, 13.11], [-10.65, 1.95, 13.2], [0.0, 0.0, 13.28], [0.0, 3.91, 13.28], [-5.95, 5.86, 13.35], [-8.26, 1.95, 13.44], [-9.51, 4.22, 14.48], [-9.51, 7.51, 14.48], [-6.74, 3.6, 14.84], [-6.74, 0.31, 14.84], [-11.03, 5.86, 15.88], [-8.71, 1.95, 15.97], [-8.3, 0.0, 16.05], [-8.3, 3.91, 16.05], [-7.89, 5.86, 16.13], [-5.57, 1.95, 16.21], [-9.86, 4.22, 17.25], [-9.86, 7.51, 17.25], [-7.09, 3.6, 17.62], [-7.09, 0.31, 17.62], [-8.34, 5.86, 18.65], [-10.65, 1.95, 18.74], [0.0, 0.0, 18.82], [0.0, 3.91, 18.82], [-5.95, 5.86, 18.9], [-8.26, 1.95, 18.99], [-9.51, 4.22, 20.02], [-9.51, 7.51, 20.02], [-6.75, 3.62, 20.35], [-6.73, 0.28, 20.42], [-11.03, 5.83, 21.48], [-8.68, 1.98, 21.52], [-8.28, 0.02, 21.58], [-8.28, 3.93, 21.59], [-7.9, 5.89, 21.71], [-5.54, 1.91, 21.74], [-9.61, 4.19, 23.1], [-9.88, 7.64, 22.67], [-6.98, 3.58, 23.01], [-7.19, 0.3, 23.33], [-8.21, 5.99, 24.22], [-10.84, 2.04, 24.31], [-10.96, 0.02, 24.22], [-0.17, 4.01, 24.35], [-5.81, 5.83, 24.17], [-8.37, 2.05, 24.48], [-9.44, 7.77, 25.37], [-6.84, 3.48, 25.73], [-9.05, 3.08, 46.35], [-10.07, 0.61, 47.05], [-9.34, 7.4, 44.76], [-10.34, 4.91, 44.72], [-9.32, 3.46, 42.52], [-10.18, 0.77, 42.52], [-9.33, 7.38, 40.31], [-10.34, 4.9, 40.31], [-9.32, 3.46, 38.11], [-10.18, 0.77, 38.11], [-9.33, 7.38, 35.91], [-10.34, 4.9, 35.91], [-9.32, 3.46, 33.7], [-10.18, 0.77, 33.7], [-9.3, 7.35, 31.5], [-10.37, 4.88, 31.5], [-9.33, 3.35, 29.4], [-10.24, 0.7, 29.3], [-9.27, 7.22, 27.24], [-10.07, 4.63, 27.0], [-5.36, 5.69, 46.35], [-6.38, 3.22, 47.05], [-5.65, 2.18, 44.76], [-6.65, 7.51, 44.72], [-5.63, 6.07, 42.52], [-6.5, 3.38, 42.52], [-5.64, 2.16, 40.31], [-6.65, 7.5, 40.31], [-5.63, 6.07, 38.11], [-6.5, 3.38, 38.11], [-5.64, 2.16, 35.91], [-6.65, 7.5, 35.91], [-5.63, 6.07, 33.7], [-6.5, 3.38, 33.7], [-5.61, 2.17, 31.52], [-6.61, 7.52, 31.45], [-5.54, 6.22, 29.17], [-6.57, 3.59, 29.51], [-5.98, 2.55, 27.21], [-6.63, 7.73, 27.03], [-1.67, 0.47, 46.35], [-2.69, 5.83, 47.05], [-1.96, 4.79, 44.76], [-2.96, 2.3, 44.72], [-1.94, 0.86, 42.52], [-2.81, 5.98, 42.52], [-1.95, 4.77, 40.31], [-2.96, 2.29, 40.31], [-1.94, 0.86, 38.11], [-2.81, 5.98, 38.11], [-1.95, 4.77, 35.91], [-2.96, 2.29, 35.91], [-1.94, 0.86, 33.7], [-2.81, 5.98, 33.7], [-1.98, 4.77, 31.48], [-2.96, 2.29, 31.56], [-2.0, 0.72, 29.44], [-2.73, 5.88, 29.19], [-1.7, 4.27, 27.28], [-3.3, 2.22, 27.52]], "largest_force_eV_per_A": 0.053}, "notes_on_the_results": {"warnings": ["LaFeO₃'s bare levels, and so the dipole, are those of its partly filled plane, and may be far from a real surface's. So may the line-up, where the crystals hardly bond."]}, "run_times": ["structure search with the learned potential PET-MAD and D3 (200 atoms): 559 s on 16 vCPUs (Intel Xeon).", "r²SCAN+rVV10 potentials and edges of a bulk crystal in our DFT code, 2 runs (4 to 20 atoms): 5 to 11 s each on 16 vCPUs (AMD EPYC).", "HSE06 band edges of a bulk crystal in our DFT code, 2 runs (4 to 20 atoms): 8 to 29 s each on 16 vCPUs (AMD EPYC).", "r²SCAN+rVV10 relaxation of a slab in our DFT code, 7 runs (60 to 200 atoms): 77 to 3,003 s each on 16 vCPUs (Intel Xeon).", "r²SCAN+rVV10 single point of a slab in our DFT code, 3 runs (200 atoms): 549 to 751 s each on 60 vCPUs (Intel Xeon).", "r²SCAN+rVV10 single point of a slab in our DFT code, 4 runs (60 to 140 atoms): 64 to 382 s each on 16 vCPUs (Intel Xeon)."]}